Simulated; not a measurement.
{"material": "P-4m2 CdZnTe₂(001) [zincblende (100)] on Im-3 IrAs₃(100)", "family": "junctions of semiconductors and insulators", "design": {"substrate": "IrAs3", "film": "CdZnTe2", "fit": 1}, "method": "One abrupt interface between two stoichiometric slabs in vacuum, at 0 K, with the film strained to the substrate. Indices are on the axes of each space group's standard setting. Each crystal was relaxed beforehand in r²SCAN+rVV10 in VASP. The learned potential PET-MAD ranked its faces and endings, and with D3 chose the arrangement, and but for magnetic metals and some other magnets set the film's thinning and inner displacements and each slab's far face, which DFT holds as they are. r²SCAN+rVV10 in our DFT code (PAW, 480 eV, dipole correction) relaxed up to 6 Å on each side of the interface, and the same atoms of each slab alone, for up to three pairs of endings. The values are those of the pair with the highest work of separation less the cost of its two cuts, which is the potential's less what the bare slabs gain in DFT. Band edges are those of the unstrained bulk crystals in HSE06, plus any spin–orbit shift from r²SCAN in VASP, lined up by the atoms' potentials in each slab's middle, and followed to the interface along any field there.", "check_against_measurements": {"summary": "The valence offsets were compared with published measurements on 103 pairs, whatever face was measured, and the conduction offsets on 40, many of them derived from measured gaps. They were 0.91 and 0.93 eV off (root mean square). Half of the valence offsets were within 0.38 eV, but 19 missed by over 1 eV, and the worst by 3.9 eV. Sorted afterwards, those with a face that is said to be made neutral by a partly filled plane, or with a warning of a field, did no better than predicting no change, and those with a gap of over 6 eV were about 1.2 eV off. The work and the dipole are unchecked. About a fifth of the library was added after this comparison: most of its magnets, ordered alloys and semimetals, every crystal of over 24 atoms, and those with Pr, Nd or a noble gas.", "properties": {"valence offset": {"bar": "missed, with a mean error in a change of 0.92 eV, against a bar of 0.35 and 1.76 for predicting no change", "least_change_taken_as_resolved": "0.95 eV"}, "conduction offset": {"bar": "missed, with a mean error in a change of 0.70 eV, against a bar of 0.35 and 1.42 for predicting no change", "least_change_taken_as_resolved": "0.95 eV"}}}, "warnings": ["Under this face, CdZnTe₂'s ordered cell has planes with unlike shares of Cd and Zn, where a random alloy's are alike. So its bare levels and the values belong to this ordering and ending, and needn't be the alloy's.", "CdZnTe₂ is a small ordered cell, which stands for a crystal whose mixed atoms are usually disordered. Its gap and band edges may differ from a random one's by a few tenths of an eV.", "Nothing tests how far the two crystals would react in time, or whether this interface could be grown. Other faces, endings or oxygen contents can give very different values."], "caution": "Some of these results are doubtful; see the notes after them.", "substrate": {"formula": "IrAs3", "space_group": "Im-3", "lattice_lengths_A": [8.492, 8.492, 8.492], "face": "(100)", "cells_in_the_ending": 1, "outer_planes_before_relaxing": "As₂, As₄ at 1.3 Å, Ir₄ at 2.1 Å, As₄ at 3.0 Å (the cut goes through a plane of As₄, and leaves it partly filled, with As₂)", "on_the_relaxed_bare_face": "each element's outermost atom lies at a depth of 0.0 Å for As and 1.6 Å for Ir", "hse06_gap_eV": 0.73, "r2scan_rvv10_gap_without_spin_orbit_coupling_eV": 0.4, "spin_orbit_coupling_included": true, "bare_ionisation_energy_eV": 4.76, "bare_electron_affinity_eV": 4.03}, "film": {"formula": "CdZnTe2", "space_group": "P-4m2", "lattice_lengths_A": [4.431, 4.431, 6.381], "face": "(001)", "cells_in_the_ending": 2, "outer_planes_before_relaxing": "Zn, Te₂ at 1.5 Å", "on_the_relaxed_bare_face": "each element's outermost atom lies at a depth of 0.0 Å for Zn, 0.0 Å for Te and 1.9 Å for Cd", "note": "The lattice lengths are the unstrained crystal's, and the bare levels the strained film's.", "hse06_gap_eV": 1.53, "r2scan_rvv10_gap_without_spin_orbit_coupling_eV": 1.36, "spin_orbit_coupling_included": true, "bare_ionisation_energy_eV": 5.09, "bare_electron_affinity_eV": 3.56}, "fit": "4 cells of CdZnTe₂(001) on 1 of IrAs₃(100), with [010] along [001], in 72.1 Å² and 160 atoms; the film is strained by −4.2% and −4.2% in the plane and +4.9% along its normal", "values": {"valence_offset_eV": -0.44, "conduction_offset_eV": 0.36, "work_of_separation_J_per_m2": 0.68, "shortest_distance_across_A": 2.63, "interface_dipole_eV": -0.11, "alignment": "straddling (type I), with the lower conduction edge in IrAs₃ and the higher valence edge in IrAs₃"}, "standard_errors": {}, "definitions": {"valence_offset_eV": "The film's valence edge less the substrate's.", "conduction_offset_eV": "The film's conduction edge less the substrate's.", "work_of_separation_J_per_m2": "The energy to part the interface into two relaxed slabs, with the film still strained.", "shortest_distance_across_A": "The shortest distance between an atom of the substrate and one of the film.", "interface_dipole_eV": "How far joining raises the film's levels against the substrate's, from where a common vacuum level puts them."}, "search": ["the learned potential PET-MAD, with D3's dispersion, relaxed 32 placings, and has a work of separation of 0.70 J/m² for this one", "IrAs₃ ends, before relaxing and in one cell of its face, in As₂, As₄ at 1.3 Å, Ir₄ at 2.1 Å, As₄ at 3.0 Å (the cut goes through a plane of As₄, and leaves it partly filled, with As₂)", "CdZnTe₂(001) is made neutral by a partly filled outer plane, and ends, before relaxing and in 2 cells of its face, in Zn, Te₂ at 1.5 Å", "CdZnTe₂'s indices are on its ordered cell's axes, and its (001) is the (100) face of its parent zincblende"], "other_endings": [], "bonding": "shortest distance across 2.63 Å (Zn–As, the film's atom first); contacts within 1.17 times their covalent radii and 0.7 Å of both atoms' shortest: Zn–As 4.2 per nm² at 2.63–2.65 Å, Zn–Ir 2.8 per nm² at 2.71–2.72 Å, Te–As 1.4 per nm² at 2.72 Å", "structure": {"cell_A": [[8.492, 0.0, 0.0], [0.0, 8.492, 0.0], [0.0, 0.0, 64.0]], "symbols": "As As As As As As Ir Ir Ir Ir As As As As As As As As As As As As Ir Ir Ir Ir As As As As As As As As As As As As Ir Ir Ir Ir As As As As As As As As As As As As Ir Ir Ir Ir As As As As As As As As As As As As Ir Ir Ir Ir As As As As As As As As As As As As Ir Ir Ir Ir As As As As As As Zn Te Te Cd Cd Te Te Zn Zn Te Te Cd Cd Te Te Zn Zn Te Te Cd Cd Te Te Zn Zn Te Te Cd Cd Te Te Zn Zn Te Te Cd Cd Te Te Zn Zn Te Te Cd Cd Te Te Zn Zn Te Te Cd Cd Te Te Zn Zn Te Te Cd Cd Te Te Zn", "substrate_atoms": 96, "positions_from_the_learned_potential_A": [[7.37, 2.92, 6.55], [1.12, 2.93, 6.56], [3.05, 8.48, 7.91], [5.44, 8.48, 7.9], [4.24, 5.4, 8.21], [4.24, 3.11, 8.3], [2.17, 6.41, 8.8], [6.36, 2.11, 8.7], [6.32, 6.41, 8.8], [2.13, 2.11, 8.7], [8.49, 7.28, 9.51], [8.49, 1.24, 9.51], [1.26, 4.26, 9.52], [7.23, 4.26, 9.52], [3.0, 7.23, 10.83], [5.48, 1.28, 10.83], [5.49, 7.22, 10.83], [3.01, 1.28, 10.83], [7.21, 4.24, 12.01], [1.28, 4.24, 12.01], [0.0, 1.23, 12.09], [0.0, 7.26, 12.09], [6.37, 2.12, 12.92], [2.12, 6.37, 12.92], [2.12, 2.12, 12.92], [6.37, 6.37, 12.92], [4.25, 3.01, 13.75], [4.25, 5.48, 13.75], [5.54, 0.0, 13.81], [2.95, 0.0, 13.81], [7.26, 2.95, 15.05], [1.23, 5.54, 15.05], [1.23, 2.95, 15.05], [7.26, 5.54, 15.05], [2.95, 0.0, 16.28], [5.54, 0.0, 16.28], [4.25, 5.48, 16.34], [4.25, 3.01, 16.34], [2.12, 6.37, 17.17], [6.37, 2.12, 17.17], [6.37, 6.37, 17.17], [2.12, 2.12, 17.17], [0.0, 7.26, 18.0], [0.0, 1.23, 18.0], [1.29, 4.25, 18.06], [7.2, 4.25, 18.06], [3.01, 7.2, 19.29], [5.48, 1.29, 19.29], [5.48, 7.2, 19.29], [3.01, 1.29, 19.29], [7.2, 4.25, 20.53], [1.29, 4.25, 20.53], [0.0, 1.23, 20.59], [0.0, 7.26, 20.59], [6.37, 2.12, 21.42], [2.12, 6.37, 21.42], [2.12, 2.12, 21.42], [6.37, 6.37, 21.42], [4.25, 3.01, 22.25], [4.25, 5.48, 22.25], [5.54, 0.0, 22.31], [2.95, 8.49, 22.31], [7.26, 2.95, 23.54], [1.23, 5.54, 23.54], [1.23, 2.95, 23.54], [7.26, 5.54, 23.54], [2.95, 0.0, 24.77], [5.54, 0.0, 24.77], [4.25, 5.48, 24.83], [4.25, 3.01, 24.83], [2.12, 6.37, 25.66], [6.37, 2.12, 25.66], [6.37, 6.37, 25.66], [2.12, 2.12, 25.66], [0.0, 7.27, 26.53], [8.49, 1.23, 26.53], [1.26, 4.25, 26.45], [7.19, 4.24, 26.52], [3.01, 7.22, 27.79], [5.48, 1.26, 27.78], [5.5, 7.21, 27.79], [2.99, 1.28, 27.79], [7.22, 4.19, 28.98], [1.25, 4.25, 28.91], [8.49, 1.22, 29.15], [0.03, 7.27, 29.13], [6.34, 2.08, 29.87], [2.15, 6.33, 29.86], [2.14, 2.18, 29.83], [6.41, 6.35, 29.88], [4.26, 3.08, 30.38], [4.29, 5.39, 30.28], [5.51, 8.48, 30.81], [2.96, 0.04, 30.86], [1.31, 4.39, 31.52], [7.36, 5.02, 31.81], [2.18, 2.23, 57.45], [2.19, 8.29, 57.43], [6.43, 0.42, 57.42], [4.31, 4.35, 55.57], [4.31, 0.11, 55.57], [4.31, 6.48, 53.74], [4.29, 2.23, 53.74], [2.18, 2.23, 52.22], [2.18, 6.48, 52.22], [2.18, 0.11, 50.68], [6.42, 0.11, 50.68], [4.3, 4.35, 48.87], [4.3, 0.11, 48.87], [4.3, 6.48, 47.06], [4.3, 2.23, 47.06], [2.18, 2.23, 45.52], [2.18, 6.48, 45.52], [2.18, 0.11, 43.99], [6.42, 0.11, 43.99], [4.3, 4.35, 42.18], [4.3, 0.11, 42.18], [4.3, 6.48, 40.37], [4.3, 2.23, 40.37], [2.18, 2.23, 38.83], [2.18, 6.48, 38.83], [2.14, 0.1, 37.29], [6.24, 0.11, 37.36], [4.34, 4.43, 35.49], [4.2, 0.24, 35.36], [4.58, 6.54, 33.71], [4.29, 2.4, 33.62], [2.31, 6.72, 32.53], [6.43, 6.48, 57.45], [6.43, 4.05, 57.43], [2.18, 4.67, 57.42], [0.06, 0.1, 55.57], [0.06, 4.35, 55.57], [0.06, 2.23, 53.74], [0.05, 6.48, 53.74], [6.42, 6.48, 52.22], [6.42, 2.23, 52.22], [6.42, 4.35, 50.68], [2.18, 4.35, 50.68], [0.05, 0.11, 48.87], [0.05, 4.35, 48.87], [0.05, 2.23, 47.06], [0.05, 6.48, 47.06], [6.42, 6.48, 45.52], [6.42, 2.23, 45.52], [6.42, 4.35, 43.99], [2.18, 4.35, 43.99], [0.05, 0.11, 42.18], [0.05, 4.35, 42.18], [0.05, 2.23, 40.37], [0.05, 6.48, 40.37], [6.42, 6.48, 38.83], [6.42, 2.23, 38.83], [6.49, 4.35, 37.3], [2.22, 4.36, 37.33], [8.35, 0.3, 35.64], [0.13, 4.24, 35.44], [0.42, 2.1, 33.67], [0.0, 6.55, 33.77], [6.65, 2.56, 32.49]], "relaxed_positions_A": [[7.37, 2.92, 6.55], [1.12, 2.93, 6.56], [3.05, 8.48, 7.91], [5.44, 8.48, 7.9], [4.24, 5.4, 8.21], [4.24, 3.11, 8.3], [2.17, 6.41, 8.8], [6.36, 2.11, 8.7], [6.32, 6.41, 8.8], [2.13, 2.11, 8.7], [8.49, 7.28, 9.51], [8.49, 1.24, 9.51], [1.26, 4.26, 9.52], [7.23, 4.26, 9.52], [3.0, 7.23, 10.83], [5.48, 1.28, 10.83], [5.49, 7.22, 10.83], [3.01, 1.28, 10.83], [7.21, 4.24, 12.01], [1.28, 4.24, 12.01], [0.0, 1.23, 12.09], [0.0, 7.26, 12.09], [6.37, 2.12, 12.92], [2.12, 6.37, 12.92], [2.12, 2.12, 12.92], [6.37, 6.37, 12.92], [4.25, 3.01, 13.75], [4.25, 5.48, 13.75], [5.54, 0.0, 13.81], [2.95, 0.0, 13.81], [7.26, 2.95, 15.05], [1.23, 5.54, 15.05], [1.23, 2.95, 15.05], [7.26, 5.54, 15.05], [2.95, 0.0, 16.28], [5.54, 0.0, 16.28], [4.25, 5.48, 16.34], [4.25, 3.01, 16.34], [2.12, 6.37, 17.17], [6.37, 2.12, 17.17], [6.37, 6.37, 17.17], [2.12, 2.12, 17.17], [0.0, 7.26, 18.0], [0.0, 1.23, 18.0], [1.29, 4.25, 18.06], [7.2, 4.25, 18.06], [3.01, 7.2, 19.29], [5.48, 1.29, 19.29], [5.48, 7.2, 19.29], [3.01, 1.29, 19.29], [7.2, 4.25, 20.53], [1.29, 4.25, 20.53], [0.0, 1.23, 20.59], [0.0, 7.26, 20.59], [6.37, 2.12, 21.42], [2.12, 6.37, 21.42], [2.12, 2.12, 21.42], [6.37, 6.37, 21.42], [4.25, 3.01, 22.25], [4.25, 5.48, 22.25], [5.54, 0.0, 22.31], [2.95, 8.49, 22.31], [7.26, 2.95, 23.54], [1.23, 5.54, 23.54], [1.23, 2.95, 23.54], [7.26, 5.54, 23.54], [2.95, 0.0, 24.77], [5.54, 0.0, 24.77], [4.25, 5.48, 24.83], [4.25, 3.01, 24.83], [2.12, 6.37, 25.66], [6.37, 2.12, 25.66], [6.37, 6.37, 25.66], [2.12, 2.12, 25.66], [0.0, 7.26, 26.52], [8.49, 1.23, 26.53], [1.28, 4.25, 26.5], [7.2, 4.24, 26.55], [3.02, 7.21, 27.78], [5.48, 1.27, 27.78], [5.5, 7.2, 27.79], [3.0, 1.28, 27.79], [7.23, 4.2, 29.02], [1.25, 4.24, 28.95], [8.49, 1.22, 29.15], [0.04, 7.26, 29.13], [6.34, 2.08, 29.86], [2.16, 6.34, 29.89], [2.14, 2.15, 29.85], [6.43, 6.35, 29.9], [4.26, 3.08, 30.39], [4.3, 5.39, 30.33], [5.55, 8.48, 30.82], [2.99, 0.03, 30.84], [1.32, 4.43, 31.55], [7.36, 5.05, 31.84], [2.15, 2.25, 57.49], [2.16, 8.31, 57.47], [6.4, 0.43, 57.47], [4.28, 4.36, 55.62], [4.28, 0.12, 55.61], [4.28, 6.49, 53.79], [4.26, 2.24, 53.79], [2.14, 2.24, 52.26], [2.14, 6.49, 52.26], [2.14, 0.12, 50.73], [6.39, 0.12, 50.73], [4.27, 4.36, 48.92], [4.27, 0.12, 48.92], [4.27, 6.49, 47.11], [4.27, 2.24, 47.11], [2.14, 2.24, 45.57], [2.14, 6.49, 45.57], [2.14, 0.12, 44.04], [6.39, 0.12, 44.04], [4.27, 4.36, 42.22], [4.27, 0.12, 42.22], [4.27, 6.49, 40.41], [4.27, 2.24, 40.41], [2.14, 2.24, 38.88], [2.14, 6.49, 38.88], [2.12, 0.11, 37.33], [6.2, 0.12, 37.38], [4.31, 4.43, 35.52], [4.18, 0.27, 35.41], [4.52, 6.57, 33.7], [4.27, 2.39, 33.62], [2.22, 6.7, 32.57], [6.39, 6.49, 57.49], [6.4, 4.06, 57.47], [2.15, 4.68, 57.47], [0.03, 0.11, 55.62], [0.03, 4.36, 55.61], [0.03, 2.24, 53.79], [0.01, 6.49, 53.79], [6.39, 6.49, 52.26], [6.39, 2.24, 52.26], [6.39, 4.36, 50.73], [2.14, 4.36, 50.73], [0.02, 0.12, 48.92], [0.02, 4.36, 48.92], [0.02, 2.24, 47.11], [0.02, 6.49, 47.11], [6.39, 6.49, 45.57], [6.39, 2.24, 45.57], [6.39, 4.36, 44.04], [2.14, 4.36, 44.04], [0.02, 0.12, 42.22], [0.02, 4.36, 42.22], [0.02, 2.24, 40.41], [0.02, 6.49, 40.41], [6.39, 6.49, 38.88], [6.39, 2.24, 38.88], [6.46, 4.36, 37.32], [2.19, 4.37, 37.34], [8.34, 0.42, 35.75], [0.1, 4.29, 35.47], [0.41, 2.13, 33.69], [-0.08, 6.62, 33.8], [6.64, 2.59, 32.51]], "largest_force_eV_per_A": 0.023}, "notes_on_the_results": {"warnings": ["Alone, the slab of IrAs₃ has states deep in its gap, as a face that isn't fully reconstructed does. Its bare levels, the dipole and the work may therefore be far from a real surface's, and so may the line-up where the crystals hardly bond.", "CdZnTe₂'s bare levels, and so the dipole, are those of its partly filled plane, and may be far from a real surface's. So may the line-up, where the crystals hardly bond.", "The joined cell has next to no gap in r²SCAN, so the offsets depend on how the states there are filled.", "The joined cell has rearranged, moving an atom of As in IrAs₃ by 1.2 Å, and another search could end elsewhere.", "Alone, the slab of IrAs₃ has rearranged, moving an atom of As by 1.4 Å. Its bare levels are that slab's, and the work is measured against it.", "Alone, the slab of CdZnTe₂ has rearranged, moving an atom of Zn by 1.5 Å. Its bare levels are that slab's, and the work is measured against it."]}, "run_times": ["structure search with the learned potential PET-MAD and D3 (160 atoms): 357 s on 16 vCPUs (AMD EPYC).", "r²SCAN+rVV10 potentials and edges of a bulk crystal in our DFT code, 2 runs (4 to 16 atoms): 5 to 7 s each on 16 vCPUs (AMD EPYC).", "HSE06 band edges of a bulk crystal in our DFT code, 2 runs (4 to 16 atoms): 8 to 31 s each on 16 vCPUs (AMD EPYC).", "r²SCAN+rVV10 relaxation of a slab in our DFT code, 3 runs (64 to 160 atoms): 101 to 808 s each on 16 vCPUs (Intel Xeon).", "r²SCAN+rVV10 single point of a slab in our DFT code (160 atoms): 579 s on 60 vCPUs (Intel Xeon).", "r²SCAN+rVV10 single point of a slab in our DFT code, 2 runs (64 to 96 atoms): 147 to 412 s each on 16 vCPUs (Intel Xeon)."]}